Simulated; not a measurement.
{"property": "how strain changes a point defect's energies", "host": "4H-SiC", "formula": "SiC", "defect": "Mg on a site of Si paired with Sc on a site of Si", "symbol": "Mg_Si–Sc_Si", "method": "Plane-wave PAW DFT, in a supercell of 400 sites with one k-point at Γ, Gaussian smearing of 0.01 eV and no symmetry, at 0 K and without vibrations, dispersion or spin–orbit coupling. Each charge starts from its own lowest site, structure and spin, which a search of many sites, rebonded shapes and random moves had found in r²SCAN and HSE06, without strain and with an older build. HSE06 relaxed the atoms to 0.005 eV/Å without strain, and to 0.01 at each strain of the series. DD-r²SCAN and r²SCAN each moved the atoms again, without strain. Each method has its own lattice and elastic constants, and its cutoff's middle is 390 eV in HSE06, 450 eV in DD-r²SCAN and 450 eV in r²SCAN. DD-r²SCAN is a dielectric-dependent global hybrid on r²SCAN, whose 15.1% of exact exchange is the inverse of r²SCAN's optical permittivity. G₀W₀ gives only the slope of the host's gap, on r²SCAN's orbitals and lattice and among 6×6×2 k-points. Each relaxed cell was searched for lower electronic states, with an open shell's net spin held. A strained one starts from the unstrained structure and magnetic order, so another form may come lower under strain. Dipoles come from the stress less the perfect supercell's, averaged over the defect's own symmetry. Charged formation energies have Kumagai and Oba's correction, with r²SCAN's static permittivity and its slope in the strain. Their dipoles take the band edge's own slope, in place of the program's estimated offset.", "known_error": "Against measurements, and as a share of their mean size, HSE06 missed the volumes of 12 dopants in Si, Ge, GaAs and diamond by 20% on average, the pressure shifts of 16 levels in Si, Ge, GaAs and InP by 19%, and the traceless dipoles of 6 defects in Si and diamond by 26%, with every clear sign right. Most of those levels' shifts are largely the band's own. No other host was checked, and so no oxide or nitride.", "definitions": "Strain and stress are positive in tension. The conventional cell's a lies along x and its b in the plane of x and y, and tensors are listed as xx, yy, zz, yz, xz and xy. The elastic dipole is minus the formation energy's slope in the strain, with the atoms' chemical potentials fixed. The relaxation volume is that energy's slope in the pressure, where 1 Å³ is 6.24 meV/GPa. It's the crystal's change of volume at a fixed number of sites. An atom's listed neighbours are only its nearest, and may leave out bonds that are over about a tenth longer. A charged defect's values depend on where its electrons go, and have the Fermi level tied to the valence band's top unless they name the conduction band. Where a strain splits either edge, dipoles and slopes take its mean, while the series takes the highest valence state and the lowest conduction one. Under biaxial strain the crystal is a film on the named plane with a free face, and under uniaxial stress a bar along the named direction with free sides, both by linear elasticity. Slopes are for the printed orientation under each equivalent plane or direction. The series takes at each sign the one that lowers the energy most, as if the defect could turn. Each charge is oriented and turned by itself, so the difference of two charges' printed slopes needn't be a level's. The values hold only for the printed form and its copies under the host's symmetry. Any form on an unlike site or along an unlike bond (basal instead of along c, or the reverse) wasn't strained, though it can lie close in energy and have slopes of the other sign.", "notes": ["At the charge +1: Another spin lay close in the search, so the spin is uncertain.", "At the charge 0: Another spin lay close in the search, so the spin is uncertain.", "At the charge -1: Another spin lay close in the search, so the spin is uncertain.", "By the search it can also take the charge -3 and -2, at which it wasn't strained."], "host_crystal": {"space_group": "P6_3mc", "a_b_c_Å": {"HSE06": [3.073, 3.073, 10.056], "DD-r²SCAN": [3.069, 3.069, 10.048], "r²SCAN": [3.078, 3.078, 10.077]}, "volume_per_atom_Å3": {"HSE06": 10.28, "DD-r²SCAN": 10.25, "r²SCAN": 10.33}, "bulk_modulus_GPa": {"HSE06": 233, "DD-r²SCAN": 235, "r²SCAN": 227}, "elastic_constants_in_HSE06_GPa": {"C11": 528, "C12": 115, "C13": 58, "C33": 577, "C44": 171, "C66": 207}, "band_gap_eV": {"HSE06": 3.15, "DD-r²SCAN": 3.51, "r²SCAN": 2.61}, "gap_under_pressure_meV_per_GPa": {"HSE06": 2.4, "DD-r²SCAN": 3.0, "r²SCAN": 2.2, "G₀W₀": 4.4}, "dipole_to_add_per_unit_charge_for_the_conduction_band_in_HSE06_eV": [-2.6, -2.6, 6.7, 0.0, 0.0, 0.0]}, "states": [{"charge": 1, "net_spin_μB": 4, "structure_in_HSE06": {"point_group_within_0.04_Å": "m", "in_words": "One Sc has 4 C at 2.09 to 2.16 Å and 3 Si at 2.96 to 2.98 Å, and lies 0.23 Å from a site of Si, which in the perfect crystal has 4 neighbours at a mean 1.88 Å. One Mg has 4 C at 2.09 to 2.15 Å, and lies on a site of Si, which in the perfect crystal has 4 neighbours at a mean 1.89 Å. The host's other largest moves are C by 0.40 Å. The largest moments, in μB, are 0.44 on C, 0.43 on C, 0.39 on C and 0.39 on C.", "nearest_atoms_Å": ["Sc -0.80 -0.46 -1.33", "Mg 0.80 0.46 1.34", "C 0.99 -1.42 -1.81", "C -0.95 -0.55 0.81", "C -0.73 1.57 -1.81", "C 2.55 -0.55 0.68", "C 0.80 2.48 0.68", "C -2.60 -1.50 -1.86", "C 0.79 0.46 3.48", "Si -2.34 -1.35 -3.71", "Si 0.85 -1.35 -3.65", "Si -0.74 1.41 -3.65"]}, "Bader_charges_and_volumes_in_HSE06": "Sc +1.78 e and 9.2 Å³; Mg +1.60 e and 5.5 Å³; the perfect host's C -2.87 e and 16.3 Å³; the perfect host's Si +2.87 e and 4.3 Å³", "elastic_dipole_eV": {"HSE06": [28.7, 28.9, 15.8, -0.5, -0.8, -0.2], "DD-r²SCAN": [29.1, 29.3, 15.8, -0.4, -0.8, -0.2], "r²SCAN": [27.8, 28.2, 15.4, -0.5, -0.8, -0.4]}, "relaxation_volume_Å3": {"HSE06": 16.8, "DD-r²SCAN": 16.8, "r²SCAN": 16.8}, "relaxation_volume_with_the_Fermi_level_at_the_conduction_band_Å3": {"HSE06": 17.2, "DD-r²SCAN": 17.3, "r²SCAN": 17.1}, "slopes_of_the_formation_energy": {"meV_per_%_of_biaxial_strain": {"(0 0 1)": {"HSE06": -544, "DD-r²SCAN": -554, "r²SCAN": -533}}, "meV_per_%_of_strain_under_uniaxial_stress": {"[1 0 0], [1 1 0]": {"HSE06": -214, "DD-r²SCAN": -220, "r²SCAN": -211}, "[0 1 0]": {"HSE06": -218, "DD-r²SCAN": -224, "r²SCAN": -218}}}}, {"charge": 0, "net_spin_μB": 3, "structure_in_HSE06": {"point_group_within_0.04_Å": "m", "in_words": "One Mg has 4 C at 2.08 to 2.12 Å, and lies on a site of Si, which in the perfect crystal has 4 neighbours at a mean 1.89 Å. One Sc has 4 C at 2.10 to 2.14 Å and 1 Mg at 3.04 Å, and lies on a site of Si, which in the perfect crystal has 4 neighbours at a mean 1.88 Å. The host's other largest moves are C by 0.30 Å. The largest moments, in μB, are 0.50 on C, 0.39 on C, 0.33 on C and 0.33 on C.", "nearest_atoms_Å": ["Mg -0.76 0.44 -1.24", "Sc 0.76 -0.44 1.24", "C -1.02 0.59 0.82", "C 0.77 -2.45 0.65", "C 2.50 0.56 0.65", "C -2.50 -0.55 -1.88", "C -0.78 2.44 -1.88", "C 1.00 -0.58 -1.85", "C 0.75 -0.43 3.38"]}, "Bader_charges_and_volumes_in_HSE06": "Mg +1.60 e and 5.3 Å³; Sc +1.78 e and 9.2 Å³", "elastic_dipole_eV": {"HSE06": [26.3, 26.2, 21.2, 0.8, -1.4, -0.1], "DD-r²SCAN": [26.4, 26.3, 21.6, 0.8, -1.3, -0.1], "r²SCAN": [25.5, 25.4, 20.0, 0.7, -1.2, -0.1]}, "relaxation_volume_Å3": {"HSE06": 16.9, "DD-r²SCAN": 16.9, "r²SCAN": 16.7}, "slopes_of_the_formation_energy": {"meV_per_%_of_biaxial_strain": {"(0 0 1)": {"HSE06": -482, "DD-r²SCAN": -488, "r²SCAN": -474}}, "meV_per_%_of_strain_under_uniaxial_stress": {"[1 0 0], [0 1 0]": {"HSE06": -192, "DD-r²SCAN": -195, "r²SCAN": -190}, "[1 1 0]": {"HSE06": -189, "DD-r²SCAN": -194, "r²SCAN": -188}}}}, {"charge": -1, "net_spin_μB": 2, "structure_in_HSE06": {"point_group_within_0.04_Å": "1", "in_words": "One Mg has 4 C at 2.04 to 2.12 Å, and lies on a site of Si, which in the perfect crystal has 4 neighbours at a mean 1.89 Å. One Sc has 4 C at 2.10 to 2.17 Å, 1 Mg at 2.98 Å and 2 Si at 3.01 to 3.02 Å, and lies 0.17 Å from a site of Si, which in the perfect crystal has 4 neighbours at a mean 1.88 Å. The host's other largest moves are C by 0.34 Å. The largest moments, in μB, are 0.46 on C, 0.37 on C, 0.22 on C and 0.10 on Sc.", "nearest_atoms_Å": ["Mg -0.75 0.43 -1.22", "Sc 0.75 -0.43 1.22", "C 0.96 -0.55 -1.76", "C -2.48 -0.54 -1.83", "C -1.04 0.60 0.83", "C 0.79 -2.46 0.68", "C 2.53 0.55 0.68", "C -0.77 2.46 -1.85", "C 0.77 -0.44 3.39", "Si 0.82 -2.28 -1.16", "Si 2.40 0.43 -1.16"]}, "Bader_charges_and_volumes_in_HSE06": "Mg +1.61 e and 5.1 Å³; Sc +1.78 e and 9.2 Å³", "elastic_dipole_eV": {"HSE06": [28.3, 24.1, 20.3, 1.3, -2.1, -2.1], "DD-r²SCAN": [29.0, 24.1, 20.6, 1.6, -1.9, -1.2], "r²SCAN": [26.4, 23.7, 20.2, 1.2, -2.1, -2.4]}, "relaxation_volume_Å3": {"HSE06": 16.7, "DD-r²SCAN": 16.7, "r²SCAN": 16.5}, "relaxation_volume_with_the_Fermi_level_at_the_conduction_band_Å3": {"HSE06": 16.3, "DD-r²SCAN": 16.2, "r²SCAN": 16.2}, "slopes_of_the_formation_energy": {"meV_per_%_of_biaxial_strain": {"(0 0 1)": {"HSE06": -484, "DD-r²SCAN": -493, "r²SCAN": -465}}, "meV_per_%_of_strain_under_uniaxial_stress": {"[1 0 0]": {"HSE06": -217, "DD-r²SCAN": -226, "r²SCAN": -203}, "[1 1 0]": {"HSE06": -157, "DD-r²SCAN": -169, "r²SCAN": -153}, "[0 1 0]": {"HSE06": -200, "DD-r²SCAN": -195, "r²SCAN": -203}}}}], "levels": [{"transition": "(+1/0)", "notes": ["These charges' lowest forms are different centres, on unlike sites, along unlike axes or with their parts exchanged. So this level and its shifts hold only if the defect can move from one to the other.", "In r²SCAN it lies outside the gap."], "above_the_valence_band_eV": {"HSE06": 0.16, "DD-r²SCAN": 0.31, "r²SCAN": -0.1}, "growth_of_its_distance_from_the_valence_band_meV_per_GPa": {"HSE06": 1, "DD-r²SCAN": 0, "r²SCAN": -1}, "growth_of_its_distance_from_the_conduction_band_meV_per_GPa": {"HSE06": 2, "DD-r²SCAN": 3, "r²SCAN": 3}}, {"transition": "(0/-1)", "above_the_valence_band_eV": {"HSE06": 0.68, "DD-r²SCAN": 0.82, "r²SCAN": 0.4}, "growth_of_its_distance_from_the_valence_band_meV_per_GPa": {"HSE06": -1, "DD-r²SCAN": -1, "r²SCAN": -1}, "growth_of_its_distance_from_the_conduction_band_meV_per_GPa": {"HSE06": 4, "DD-r²SCAN": 4, "r²SCAN": 3}}], "agreement_of_the_methods": "Each of the defect's volumes and slopes has 3 methods. Of the 16 that aren't close to zero, they agree on every sign, and their range is a median 3% of the largest size.", "series_in_HSE06": {"hydrostatic_pressure": {"volume_change_%": [-1.5, 0.0, 1.5], "pressure_GPa": [3.6, 0.0, -3.38], "band_gap_eV": [3.154, 3.146, 3.137], "charge_+1": {"change_in_formation_energy_meV": [367, 0, -364], "the_same_at_the_conduction_band_meV": [375, 0, -372], "mean_distance_from_Sc_to_its_4_nearest_C_Å": [2.109, 2.12, 2.131], "mean_distance_from_Mg_to_its_4_nearest_C_Å": [2.105, 2.118, 2.133]}, "charge_0": {"change_in_formation_energy_meV": [370, 0, -366], "mean_distance_from_Mg_to_its_4_nearest_C_Å": [2.087, 2.101, 2.115], "mean_distance_from_Sc_to_its_4_nearest_C_Å": [2.1, 2.11, 2.12]}, "charge_-1": {"change_in_formation_energy_meV": [365, 0, -362], "mean_distance_from_Mg_to_its_4_nearest_C_Å": [2.068, 2.081, 2.095], "mean_distance_from_Sc_to_its_4_nearest_C_Å": [2.108, 2.118, 2.128]}, "(+1/0)_between_different_centres_above_the_valence_band_eV": [0.162, 0.159, 0.157], "(0/-1)_above_the_valence_band_eV": [0.674, 0.678, 0.683]}, "biaxial_strain_on_(0 0 1)": {"strain_%": [-2.0, -1.0, 0.0, 1.0, 2.0], "stress_GPa": [-13.71, -6.58, 0.0, 6.06, 11.62], "volume_change_per_unit_strain": 1.8, "band_gap_eV": [2.986, 3.073, 3.146, 3.145, 3.042], "rise_of_the_valence_top_beyond_its_mean_slope_meV": [14, 3, 0, 62, 158], "charge_+1": {"change_in_formation_energy_meV": [1054, 537, 0, -491, -961], "the_same_at_the_conduction_band_meV": [895, 464, 0, -492, -1065], "mean_distance_from_Sc_to_its_4_nearest_C_Å": [2.09, 2.105, 2.12, 2.136, 2.152], "mean_distance_from_Mg_to_its_4_nearest_C_Å": [2.079, 2.099, 2.118, 2.138, 2.158]}, "charge_0": {"change_in_formation_energy_meV": [897, 466, 0, -495, -1011], "mean_distance_from_Mg_to_its_4_nearest_C_Å": [2.065, 2.083, 2.101, 2.119, 2.138], "mean_distance_from_Sc_to_its_4_nearest_C_Å": [2.081, 2.095, 2.11, 2.126, 2.141]}, "charge_-1": {"change_in_formation_energy_meV": [907, 469, 0, -554, -1157], "mean_distance_from_Mg_to_its_4_nearest_C_Å": [2.046, 2.063, 2.081, 2.099, 2.118], "mean_distance_from_Sc_to_its_4_nearest_C_Å": [2.087, 2.103, 2.118, 2.135, 2.151]}, "(+1/0)_between_different_centres_above_the_valence_band_eV": [0.002, 0.088, 0.159, 0.155, 0.11], "(0/-1)_above_the_valence_band_eV": [0.688, 0.681, 0.678, 0.619, 0.532]}, "uniaxial_stress_along_[1 0 0]_unless_another_is_named": {"strain_%": [-1.0, 0.0, 1.0], "stress_GPa": [-5.12, 0.0, 4.87], "volume_change_per_unit_strain": 0.71, "band_gap_eV": [3.04, 3.146, 3.068], "rise_of_the_valence_top_beyond_its_mean_slope_meV": [55, 0, 50], "charge_+1": {"direction": ["[1 0 0]", null, "[0 1 0]"], "change_in_formation_energy_meV": [253, 0, -179], "the_same_at_the_conduction_band_meV": [147, 0, -257], "mean_distance_from_Sc_to_its_4_nearest_C_Å": [2.114, 2.12, 2.126], "mean_distance_from_Mg_to_its_4_nearest_C_Å": [2.111, 2.118, 2.126]}, "charge_0": {"direction": ["[1 1 0]", null, "[1 0 0]"], "change_in_formation_energy_meV": [177, 0, -205], "mean_distance_from_Mg_to_its_4_nearest_C_Å": [2.093, 2.101, 2.108], "mean_distance_from_Sc_to_its_4_nearest_C_Å": [2.104, 2.11, 2.116]}, "charge_-1": {"direction": ["[1 1 0]", null, "[1 0 0]"], "change_in_formation_energy_meV": [88, 0, -278], "mean_distance_from_Mg_to_its_4_nearest_C_Å": [2.073, 2.081, 2.088], "mean_distance_from_Sc_to_its_4_nearest_C_Å": [2.112, 2.118, 2.125]}, "(+1/0)_between_different_centres_above_the_valence_band_eV": [0.084, 0.159, 0.133], "(0/-1)_above_the_valence_band_eV": [0.589, 0.678, 0.606]}}, "run_times": ["HSE06 relaxation and search for lower states of the perfect supercell, in the DFT code (400 atoms): 36 s on one H200.", "HSE06 relaxation and search for lower states, in the DFT code, 3 runs (400 atoms): 52 to 66 s each on one H100.", "HSE06 relaxations and searches for lower states under strain of the perfect supercell, in the DFT code, 4 runs (400 atoms): 63 to 113 s each on one H200.", "HSE06 relaxations and searches for lower states under strain, in the DFT code, 3 runs (400 atoms): 252 to 261 s each on one H100.", "HSE06 relaxations and searches for lower states under strain of the perfect supercell, in the DFT code (400 atoms): 61 s on one H100.", "DD-r²SCAN relaxation and search for lower states of the perfect supercell, in the DFT code (400 atoms): 45 s on one H100.", "DD-r²SCAN relaxation and search for lower states, in the DFT code, 3 runs (400 atoms): 64 to 77 s each on one H100.", "r²SCAN relaxation and search for lower states of the perfect supercell, in the DFT code (400 atoms): 122 s on 16 vCPUs (AMD EPYC).", "r²SCAN relaxation and search for lower states, in the DFT code, 3 runs (400 atoms): 442 to 696 s each on 16 vCPUs (AMD EPYC 9755, Intel Xeon 6975P-C)."]}